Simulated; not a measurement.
{"formula": "Pd6InSb", "space_group": "P4/mmm", "property": "plasma frequency and Fermi velocity", "method": {"name": "r²SCAN", "program": "The DFT code and BoltzTraP2 26.3.1", "known_error": "In our tests on 28 metals, its plasma frequencies missed the measured ones by 13% in the median and were mostly too high, most of all in the magnets Fe and FeSn, at 1.7 and 2.6 times the measured."}, "notes": ["BoltzTraP2 interpolated the bands from 999 irreducible k-points. The sums over the Fermi surface are at 300 K, without spin–orbit coupling. The plasma frequency is Drude's, unscreened. All electrons are taken to have one mean free path λ, which isn't calculated. Correlations that make electrons heavier are left out."], "values": {"plasma_frequency_eV": 2.53, "rms_fermi_velocity_1e5_m_per_s": 5.25, "resistivity_times_mean_free_path_1e-16_ohm_m2": 43.0, "lowest_plasma_frequency_eV": 2.45, "highest_plasma_frequency_eV": 2.57, "resistivity_times_mean_free_path_along_best_axis_1e-16_ohm_m2": 41.9, "resistivity_times_mean_free_path_along_worst_axis_1e-16_ohm_m2": 45.4}, "structure": {"cell": {"a": 4.003, "c": 8.024}, "sites": [["Pd", "1a", 0, 0, 0], ["Pd", "1b", 0, 0, 0.5], ["Pd", "4i", 0, 0.5, 0.252], ["In", "1c", 0.5, 0.5, 0], ["Sb", "1d", 0.5, 0.5, 0.5]], "relaxed_in": "r²SCAN", "starting_structure": "a guess, made by putting other elements into a known structure and scaling its cell"}, "ground_state": {"method": "r²SCAN", "program": "dft", "energy_above_hull_meV_per_atom": 4, "magnetic_order": "none"}, "notes_on_the_results": {"notes": ["The plasma frequency is 2.57 eV in the ab plane and 2.45 along c, with a root mean square of 2.53. On their own k-mesh, these sums have 0.14 states per eV and atom at the Fermi level.", "The resistivity times λ is 41.9 × 10⁻¹⁶ Ω m² in the ab plane and 45.4 along c, with a harmonic mean of 43.0."]}, "run_times": {"this_property": ["r²SCAN single point with band energies, 2 runs (8 atoms, 384 k-points): 24 s (bands at 65 k-points) and 36 s (bands at 160 k-points) on 4 vCPUs (Intel Xeon).", "r²SCAN single point with band energies, 5 runs (8 atoms, 384 k-points): from 8 s (bands at 369 k-points) to 18 s (bands at 999 k-points) on 16 vCPUs, summing to 68 s.", "BoltzTraP2, band interpolation and Boltzmann transport, 4 runs (8 atoms, 7 bands): from 4 s (65 irreducible k-points) to 8 s (999 irreducible k-points) on 4 vCPUs (Intel Xeon), summing to 22 s.", "Together these used 24 vCPU-minutes."]}}